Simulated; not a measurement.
{"material": "P6₃/mmc ZrNi₃(0001) on R-3m RbNdSe₂(0001)", "family": "metals on semiconductors and insulators", "design": {"substrate": "RbNdSe2", "film": "ZrNi3", "fit": 1}, "method": "One abrupt interface between two stoichiometric slabs in vacuum, at 0 K, with the film strained to the substrate. Indices are on the axes of each space group's standard setting. Each crystal was relaxed beforehand in r²SCAN+rVV10 in VASP. The learned potential PET-MAD ranked its faces and endings, and with D3 chose the arrangement, and but for magnetic metals and some other magnets set the film's thinning and inner displacements and each slab's far face, which DFT holds as they are. r²SCAN+rVV10 in our DFT code (PAW, 480 eV, dipole correction) relaxed up to 6 Å on each side of the interface, and the same atoms of each slab alone, for up to three pairs of endings. The values are those of the pair with the highest work of separation less the cost of its two cuts, which is the potential's less what the bare slabs gain in DFT. Band edges are those of the unstrained bulk crystals in HSE06, plus any spin–orbit shift from r²SCAN in VASP, lined up by the atoms' potentials in each slab's middle, and followed to the interface along any field there.", "check_against_measurements": {"summary": "The barriers were compared with published measurements on 249 pairs, whatever face was measured and with a pair's two barriers related by its measured gap, and were 0.45 eV off for electrons and 0.53 for holes (root mean square), with the largest misses on wide gaps. Their differences between two substrates under one metal beat predicting none, though for electrons only narrowly without the gaps of over 5 eV, but those between two metals on one substrate didn't: they were 0.44 eV off against 0.38, though 70% of those measured at 0.2 eV or more had the right sign. The works were compared with those of 62 pairs, mostly from liquid drops on ceramics or glass and then raised by 28% (the median by which the solid metals' calculated surface energies exceed their liquids' measured surface tensions), and were 0.76 J/m² too high on average, most of all on nitrides, SiC and diamond, and their differences were worse than predicting none (1.04 against 0.54 J/m²). The dipole is unchecked. Where two metals' barriers were calculated to differ by 0.65 eV or more, the measured difference was typically a third of that, so a ranking of metals is the calculation's, and may not hold in real contacts. The 25 electron barriers that were calculated at 0.6 eV or less, with 1.5 eV or more for holes, were 0.5 eV too low on average. About a fifth of the library was added after this comparison: most of its magnets, ordered alloys and semimetals, every crystal of over 24 atoms, and those with Pr, Nd or a noble gas. Eleven electron barriers with those metals, seven of them Cr's, were then 0.77 eV off, or 0.43 without Cr on BN, which was 2.2 eV too low. Three more were stopped unfinished.", "properties": {"electron barrier": {"bar": "missed, with an error in a change of substrate of 0.63 eV, against a bar of 0.40 and 1.31 for predicting no change", "least_change_taken_as_resolved": "0.65 eV"}, "hole barrier": {"bar": "missed, with an error in a change of substrate of 0.80 eV, against a bar of 0.40 and 1.71 for predicting no change", "least_change_taken_as_resolved": "0.8 eV"}}, "failed": {"a barrier's change between two metals on one substrate": "an error of 0.44 eV, against a bar of 0.40 and 0.38 for predicting no change", "work of separation": "an error in a change of 1.04 J/m², against a bar of 0.45 and 0.54 for predicting no change"}}, "known_limit": "Against measurements of liquid metals on crystals with a gap, this method's works of separation did worse than predicting no change. They are those of ideal, clean faces, and can be many times the measured ones, above all on diamond, SiC and nitrides.", "warnings": ["The 4f electrons of Nd are held in the core, as for a trivalent atom, by pslibrary's PAW files with an added f projector that was set by agreement with VASP.", "In real RbNdSe₂, 4f levels can lie inside this gap, which may then be narrower, and neither code has them.", "Nothing tests how far the two crystals would react in time, or whether this interface could be grown. Other faces, endings or oxygen contents can give very different values."], "caution": "Some of these results are doubtful; see the notes after them.", "substrate": {"formula": "RbNdSe2", "space_group": "R-3m", "lattice_lengths_A": [4.344, 4.344, 23.773], "face": "(0001)", "cells_in_the_ending": 2, "outer_planes_before_relaxing": "Rb, Se₂ at 2.4 Å", "on_the_relaxed_bare_face": "each element's outermost atom lies at a depth of 0.0 Å for Rb, 2.0 Å for Se and 3.6 Å for Nd", "hse06_gap_eV": 2.51, "r2scan_rvv10_gap_without_spin_orbit_coupling_eV": 2.18, "spin_orbit_coupling_included": true, "bare_ionisation_energy_eV": 2.2, "bare_electron_affinity_eV": -0.31}, "film": {"formula": "ZrNi3", "space_group": "P6_3/mmc", "lattice_lengths_A": [5.248, 5.248, 4.263], "face": "(0001)", "cells_in_the_ending": 1, "outer_planes_before_relaxing": "ZrNi₃, ZrNi₃ at 2.1 Å", "on_the_relaxed_bare_face": "each element's outermost atom lies at a depth of 0.0 Å for Zr and 0.2 Å for Ni", "note": "The lattice lengths are the unstrained crystal's, and the bare levels the strained film's.", "bare_work_function_eV": 4.63}, "fit": "3 cells of ZrNi₃(0001) on 4 of RbNdSe₂(0001), with [01-10] along [1-210], in 65.4 Å² and 120 atoms; the film is strained by −4.4% and −4.4% in the plane and +3.9% along its normal", "values": {"electron_barrier_eV": 2.44, "hole_barrier_eV": 0.07, "work_of_separation_J_per_m2": 0.35, "shortest_distance_across_A": 3.41, "interface_dipole_eV": 2.51}, "standard_errors": {"electron_barrier_eV": 0.2, "hole_barrier_eV": 0.2, "interface_dipole_eV": 0.2}, "definitions": {"electron_barrier_eV": "The substrate's conduction edge less the Fermi level.", "hole_barrier_eV": "The Fermi level less the substrate's valence edge.", "work_of_separation_J_per_m2": "The energy to part the interface into two relaxed slabs, with the film still strained.", "shortest_distance_across_A": "The shortest distance between an atom of the substrate and one of the film.", "interface_dipole_eV": "How far joining raises the film's levels against the substrate's, from where a common vacuum level puts them.", "standard_errors": "Rough allowances for tied endings, a field in a slab, charge in r²SCAN's bands or a semimetal's gap on the k-mesh. They aren't statistical, and leave out the method's own error."}, "search": ["the learned potential PET-MAD, with D3's dispersion, relaxed 32 placings, and has a work of separation of 0.42 J/m² for this one", "RbNdSe₂(0001) is made neutral by a partly filled outer plane, and ends, before relaxing and in 2 cells of its face, in Rb, Se₂ at 2.4 Å", "ZrNi₃ ends, before relaxing and in one cell of its face, in ZrNi₃, ZrNi₃ at 2.1 Å", "the potential has no spin, and was given La in place of Nd"], "other_endings": [], "bonding": "shortest distance across 3.41 Å (Ni–Rb, the film's atom first); contacts within 1.17 times their covalent radii and 0.7 Å of both atoms' shortest: Ni–Rb 3.1 per nm² at 3.41–3.42 Å, Zr–Rb 1.5 per nm² at 4.12 Å", "structure": {"cell_A": [[-8.688, 0.0, 0.0], [4.344, -7.524, 0.0], [0.0, 0.0, 51.2]], "symbols": "Rb Se Se Nd Nd Se Se Rb Rb Se Se Nd Nd Se Se Rb Rb Se Se Nd Nd Se Se Rb Rb Se Se Nd Nd Se Se Rb Rb Se Se Nd Nd Se Se Rb Rb Se Se Nd Nd Se Se Rb Zr Ni Ni Ni Zr Ni Ni Ni Zr Ni Ni Ni Zr Ni Ni Ni Zr Ni Ni Ni Zr Ni Ni Ni Zr Ni Ni Ni Zr Ni Ni Ni Zr Ni Ni Ni Zr Ni Ni Ni Zr Ni Ni Ni Zr Ni Ni Ni Zr Ni Ni Ni Zr Ni Ni Ni Zr Ni Ni Ni Zr Ni Ni Ni Zr Ni Ni Ni Zr Ni Ni Ni", "substrate_atoms": 48, "positions_from_the_learned_potential_A": [[-2.2, -3.78, 6.7], [-4.35, -5.02, 8.77], [-2.18, -1.25, 8.74], [0.01, -2.5, 10.39], [-4.36, -2.52, 10.42], [-2.17, -3.76, 12.06], [-6.52, -3.76, 12.06], [-2.17, -1.25, 14.41], [-4.34, -5.02, 14.41], [-4.34, -2.51, 16.76], [0.0, -2.51, 16.76], [-6.52, -3.76, 18.37], [-2.17, -3.76, 18.37], [-2.17, -1.25, 19.99], [-4.34, -5.02, 19.99], [0.0, -2.51, 22.34], [-4.34, -2.51, 22.34], [-2.19, -3.77, 24.6], [-6.5, -3.75, 24.6], [-4.36, -5.02, 26.32], [-2.16, -1.24, 26.26], [-0.01, -2.5, 27.86], [-4.34, -2.5, 27.89], [-2.15, -3.75, 30.06], [-4.37, -0.02, 6.7], [-6.52, -1.26, 8.77], [-0.0, -5.02, 8.74], [2.19, -6.26, 10.39], [-2.19, -6.28, 10.42], [-4.34, -0.0, 12.06], [-8.69, -0.0, 12.06], [0.0, -5.02, 14.41], [-6.52, -1.25, 14.41], [-2.17, -6.27, 16.76], [2.17, -6.27, 16.76], [-8.69, -0.0, 18.37], [-4.34, -0.0, 18.37], [0.0, -5.02, 19.99], [-6.52, -1.25, 19.99], [2.17, -6.27, 22.34], [-2.17, -6.27, 22.34], [-4.36, -0.0, 24.6], [-4.33, -7.51, 24.6], [-6.53, -1.26, 26.32], [0.01, -5.0, 26.27], [2.16, -6.27, 27.86], [-2.17, -6.26, 27.9], [-0.0, -7.5, 30.05], [0.58, -1.28, 44.5], [0.56, -3.79, 44.29], [-5.93, -2.52, 44.29], [2.76, -5.05, 44.29], [2.03, -3.79, 42.15], [-6.62, -1.28, 42.19], [-0.17, -2.57, 42.19], [4.17, -7.51, 42.19], [0.58, -1.28, 39.98], [0.51, -3.79, 39.97], [-5.9, -2.47, 39.97], [2.79, -5.1, 39.97], [2.03, -3.79, 37.75], [-6.59, -1.28, 37.78], [-0.18, -2.59, 37.78], [4.16, -7.49, 37.78], [0.58, -1.28, 35.59], [0.54, -3.79, 35.53], [-5.92, -2.5, 35.53], [2.77, -5.07, 35.53], [2.03, -3.79, 33.22], [-6.64, -1.29, 33.43], [-0.15, -2.56, 33.43], [-0.16, -0.01, 33.45], [-3.76, -3.79, 44.5], [-3.78, -6.3, 44.29], [-1.58, -5.03, 44.29], [-5.93, -0.04, 44.29], [-2.32, -6.29, 42.15], [-2.27, -3.79, 42.19], [-4.51, -5.08, 42.19], [-4.51, -2.49, 42.19], [-3.77, -3.79, 39.98], [-3.84, -6.3, 39.97], [-1.56, -4.98, 39.97], [-5.9, -0.09, 39.97], [-2.32, -6.3, 37.76], [-2.25, -3.79, 37.78], [-4.53, -5.1, 37.78], [-4.53, -2.47, 37.78], [-3.77, -3.79, 35.59], [-3.82, -6.29, 35.56], [-1.56, -5.0, 35.56], [-5.91, -0.08, 35.56], [-2.33, -6.3, 33.33], [-2.3, -3.79, 33.45], [-4.5, -5.05, 33.43], [-4.49, -2.52, 33.42], [0.58, -6.29, 44.5], [-3.78, -1.28, 44.29], [-1.58, -0.01, 44.29], [-1.58, -2.54, 44.29], [-2.32, -1.28, 42.15], [2.07, -6.29, 42.19], [-4.51, -0.07, 42.19], [-0.17, -5.0, 42.19], [0.58, -6.3, 39.98], [-3.84, -1.28, 39.97], [2.79, -7.49, 39.97], [-1.56, -2.6, 39.97], [-2.32, -1.28, 37.77], [2.1, -6.29, 37.78], [-4.53, -0.08, 37.78], [-0.18, -4.98, 37.78], [0.58, -6.29, 35.59], [-3.82, -1.28, 35.57], [2.78, -7.5, 35.57], [-1.56, -2.58, 35.57], [-2.31, -1.28, 33.34], [2.03, -6.29, 33.44], [-4.5, -0.05, 33.45], [-0.16, -5.03, 33.43]], "relaxed_positions_A": [[-2.2, -3.78, 6.7], [-4.35, -5.02, 8.77], [-2.18, -1.25, 8.74], [0.01, -2.5, 10.39], [-4.36, -2.52, 10.42], [-2.17, -3.76, 12.06], [-6.52, -3.76, 12.06], [-2.17, -1.25, 14.41], [-4.34, -5.02, 14.41], [-4.34, -2.51, 16.76], [0.0, -2.51, 16.76], [-6.52, -3.76, 18.37], [-2.17, -3.76, 18.37], [-2.17, -1.25, 19.99], [-4.34, -5.02, 19.99], [0.0, -2.51, 22.34], [-4.34, -2.51, 22.34], [-2.18, -3.77, 24.67], [-6.5, -3.76, 24.67], [-4.36, -5.03, 26.33], [-2.16, -1.25, 26.28], [-0.0, -2.51, 27.86], [-4.33, -2.51, 27.88], [-2.13, -3.75, 30.04], [-4.37, -0.02, 6.7], [-6.52, -1.26, 8.77], [-0.0, -5.02, 8.74], [2.19, -6.26, 10.39], [-2.19, -6.28, 10.42], [-4.34, 0.0, 12.06], [-8.69, 0.0, 12.06], [0.0, -5.02, 14.41], [-6.52, -1.25, 14.41], [-2.17, -6.27, 16.76], [2.17, -6.27, 16.76], [-8.69, 0.0, 18.37], [-4.34, 0.0, 18.37], [0.0, -5.02, 19.99], [-6.52, -1.25, 19.99], [2.17, -6.27, 22.34], [-2.17, -6.27, 22.34], [-4.35, -0.01, 24.67], [-4.33, -7.52, 24.67], [-6.53, -1.26, 26.32], [0.02, -5.01, 26.28], [2.16, -6.28, 27.87], [-2.17, -6.26, 27.89], [-0.02, -7.53, 30.04], [0.57, -1.28, 44.48], [0.55, -3.78, 44.27], [-5.94, -2.52, 44.27], [2.75, -5.05, 44.27], [2.02, -3.78, 42.13], [-6.62, -1.27, 42.18], [-0.18, -2.57, 42.18], [4.17, -7.5, 42.18], [0.57, -1.28, 39.97], [0.5, -3.78, 39.95], [-5.91, -2.47, 39.95], [2.78, -5.1, 39.95], [2.02, -3.78, 37.73], [-6.59, -1.28, 37.77], [-0.19, -2.59, 37.77], [4.15, -7.48, 37.78], [0.57, -1.28, 35.61], [0.52, -3.79, 35.52], [-5.92, -2.49, 35.52], [2.77, -5.08, 35.52], [2.02, -3.79, 33.24], [-6.68, -1.28, 33.43], [-0.15, -2.53, 33.44], [-0.15, -0.03, 33.44], [-3.77, -3.78, 44.48], [-3.79, -6.29, 44.27], [-1.59, -5.02, 44.27], [-5.94, -0.03, 44.27], [-2.33, -6.29, 42.13], [-2.28, -3.78, 42.18], [-4.52, -5.08, 42.18], [-4.52, -2.49, 42.18], [-3.77, -3.79, 39.97], [-3.85, -6.29, 39.95], [-1.57, -4.98, 39.95], [-5.91, -0.08, 39.95], [-2.33, -6.29, 37.74], [-2.25, -3.78, 37.78], [-4.54, -5.1, 37.77], [-4.54, -2.46, 37.77], [-3.78, -3.78, 35.61], [-3.84, -6.29, 35.55], [-1.57, -4.99, 35.55], [-5.92, -0.08, 35.56], [-2.34, -6.3, 33.35], [-2.33, -3.79, 33.45], [-4.5, -5.02, 33.44], [-4.49, -2.54, 33.43], [0.57, -6.29, 44.48], [-3.79, -1.28, 44.27], [-1.59, -0.01, 44.27], [-1.59, -2.54, 44.27], [-2.33, -1.28, 42.13], [2.06, -6.29, 42.18], [-4.52, -0.06, 42.18], [-0.18, -5.0, 42.18], [0.57, -6.29, 39.97], [-3.85, -1.28, 39.95], [2.78, -7.48, 39.95], [-1.57, -2.59, 39.95], [-2.33, -1.28, 37.75], [2.09, -6.29, 37.77], [-4.53, -0.08, 37.78], [-0.19, -4.97, 37.77], [0.57, -6.29, 35.61], [-3.84, -1.28, 35.56], [2.77, -7.49, 35.56], [-1.57, -2.59, 35.56], [-2.32, -1.28, 33.38], [2.0, -6.29, 33.44], [-4.5, -0.02, 33.46], [-0.16, -5.05, 33.42]], "largest_force_eV_per_A": 0.012}, "notes_on_the_results": {"warnings": ["RbNdSe₂'s bare levels, and so the dipole, are those of its partly filled plane, and may be far from a real surface's. So may the line-up, where the crystals hardly bond.", "The Fermi level has reached r²SCAN's own valence band, whose carriers hold it back, so the barriers are less sure. The edges are read just behind the relaxed atoms."]}, "run_times": ["structure search with the learned potential PET-MAD and D3 (120 atoms): 205 s on 16 vCPUs (AMD EPYC).", "r²SCAN+rVV10 potentials and edges of a bulk crystal in our DFT code (4 atoms): 5 s on 16 vCPUs (AMD EPYC).", "HSE06 band edges of a bulk crystal in our DFT code (4 atoms): 32 s on 16 vCPUs (AMD EPYC).", "r²SCAN+rVV10 relaxation of a slab in our DFT code, 3 runs (48 to 120 atoms): 96 to 311 s each on 16 vCPUs (AMD EPYC, Intel Xeon).", "r²SCAN+rVV10 single point of a slab in our DFT code, 3 runs (48 to 120 atoms): 109 to 761 s each on 16 vCPUs (Intel Xeon)."]}